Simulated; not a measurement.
{"formula": "Fr2AgBi", "space_group": "Cmcm", "property": "relaxed structure and formation energy", "method": {"name": "r²SCAN+rVV10", "program": "dft", "known_error": "On compounds with a large volume per atom in our tests, it missed measured formation enthalpies by 0.06 eV per atom and volumes by 1.7% on average."}, "notes": ["A learned potential took the relaxation's first steps, and DFT finished it. No distortion of lower symmetry was looked for, except any that an order of spins or orbitals brings, so the crystal may be unstable against one.", "The values with spin–orbit coupling rest on a further run, with no atom moved. All the others leave it out.", "The hull is built from a list of measured and predicted phases of these elements, in the same method. Most of those were relaxed by a learned potential and then loosely by DFT, which in a few left the potential's cell as it was.", "Our list of phases has no other structure of this formula, so none was compared.", "Nearly all the compounds of Fr from which the hull is built are copies of like elements' compounds, so a missing competing phase is likelier than usual.", "Francium has no stable isotope, so this crystal is radioactive.", "With spin–orbit coupling a gap in r²SCAN+rVV10 is usually too narrow, so it needn't be nearer the real one than the gap without."], "caution": "Some of these results are doubtful; see the notes after them.", "values": {"formation_energy_eV_per_atom": -0.376, "energy_above_hull_meV_per_atom": 0, "band_gap_eV": 0.79, "gap_is_direct": true, "least_direct_gap_eV": 0.79, "density_g_per_cm3": 7.14, "volume_Å3_per_atom": 44.37, "magnetic_order": "none", "formation_energy_with_spin_orbit_eV_per_atom": -0.375, "band_gap_with_spin_orbit_eV": 0.61, "least_direct_gap_with_spin_orbit_eV": 0.82, "dimensions_of_bonding": 3, "is_polar": false, "nearest_neighbours_Å": {"Ag–Bi": 2.76, "Fr–Ag": 3.9}, "neighbours": {"Fr": "4 Ag (2 at 3.90 and 2 at 4.55 Å), 4 Bi (2 at 4.03 and 2 at 4.11 Å) and 7 Fr at 4.05 to 4.65 Å", "Ag": "2 Bi at 2.76 Å (180° apart), 2 Ag at 3.51 Å and 8 Fr (4 at 3.90 and 4 at 4.55 Å)", "Bi": "2 Ag at 2.76 Å (79° apart) and 8 Fr (4 at 4.03 and 4 at 4.11 Å)"}, "lowest_mixture_of_other_formulas": [{"formula": "Fr5AgBi2", "space_group": "R-3m", "share_of_atoms": 0.667, "formation_energy_eV_per_atom": -0.434, "structure_is_by_analogy": true}, {"formula": "FrBi", "space_group": "P2_1/c", "share_of_atoms": 0.167, "formation_energy_eV_per_atom": -0.482, "structure_is_by_analogy": true}, {"formula": "Ag", "share_of_atoms": 0.167}], "energy_above_that_mixture_meV_per_atom": -6}, "structure": {"cell": {"a": 11.961, "b": 8.454, "c": 7.02}, "sites": [["Fr", "8g", 0.1691, 0.3356, 0.25], ["Ag", "4a", 0, 0, 0], ["Bi", "4c", 0, 0.7474, 0.25]], "relaxed_in": "r²SCAN+rVV10", "before_relaxation": {"source": "a guess, made by putting other elements into another crystal's structure, with its cell estimated from like compounds, by learned potentials and a fit to DFT's volumes", "space_group": "Cmcm", "cell": {"a": 11.989, "b": 8.6, "c": 7.176}, "sites": [["Fr", "8g", 0.1683, 0.3301, 0.25], ["Ag", "4a", 0, 0, 0], ["Bi", "4c", 0, 0.7459, 0.25]]}}, "notes_on_the_results": {"notes": ["The formation energy is relative to bcc Fr (a calculated form, as the solid has never been made), fcc Ag and rhombohedral Bi.", "The relaxed crystal is itself among the listed phases, one built by analogy with a form of K₂AgBi.", "No moments survive from a start with parallel spins.", "The band gap is direct, at Γ.", "Spin–orbit coupling changes the gap by at most a third, and on average narrows the direct gaps by under a third of the least one, so the bands are taken not to be inverted by it.", "At its size, the gap in r²SCAN+rVV10 is typically 20 to 40% too narrow, by our tests, and can be under half the real one."]}, "run_times": {"relaxation_and_ground_state": ["The learned potential PET-MAD, first guess at the structure, which DFT may not use (8 atoms): 16 s on 4 vCPUs (AMD EPYC).", "r²SCAN+rVV10 single point, 3 runs (8 atoms): from 28 s (36 k-points) to 1.7 min (36 k-points, spin-polarised) on 4 vCPUs (Intel Xeon), summing to 2.9 min.", "r²SCAN+rVV10 relaxation (8 atoms, 48 k-points, 10 steps): 5.8 min on 4 vCPUs (Intel Xeon).", "r²SCAN+rVV10 relaxation (8 atoms, 128 k-points, 2 steps): 15 s on 16 vCPUs (AMD EPYC).", "r²SCAN+rVV10 single point with band energies (8 atoms, 72 k-points, bands at 84 k-points): 26 s on 16 vCPUs (Intel Xeon).", "r²SCAN+rVV10 single point with band energies (8 atoms, 72 k-points, bands at 14 k-points): 60 s on 4 vCPUs (Intel Xeon).", "r²SCAN+rVV10+SOC single point with band energies, 2 runs (8 atoms, 36 k-points): 31 s (bands at 11 k-points) and 5.2 min (with a search for the band edges over many further k-points) on 16 vCPUs (AMD EPYC).", "Together these used 2.4 vCPU-hours."]}}